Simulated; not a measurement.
{"reaction": "Hf(CH3O)4 + CH3CH2OH → Hf(CH3CH2O)(CH3O)3 + CH3OH", "what": "Protolysis in the gas: the CH3CH2O of CH3CH2OH takes the place of CH3O on Hf, and that leaves with its H.", "about": "One reaction of two uncharged molecules in the gas. The first is a precursor for atomic layer or chemical vapour deposition, a fragment of one or the product of its earlier exchanges, and the other a co-reactant, etchant, by-product or radical that it may meet. Such reactions run where doses overlap, and are only analogues of those on a surface. The reaction was listed by rule, so the same pair may react faster in another way, and its molecules may never have been made. Each is taken as a monomer, though some, such as BH3 and many of Al's, dimerise. Formulas show which atoms are joined, and no multiple bonds.", "method": {"program": "PySCF 2.15.1, in Gaussian basis sets with density fitting. Elements beyond Kr have scalar-relativistic core potentials, and lighter ones no relativity.", "search": "The learned potential OrbMol-v2 searched each molecule's shapes, conformers and spins. It sought the path from random guesses with the bonds half made, and by drawing the free molecules together, and followed each saddle down on both sides. Isomers of one complex are taken to interconvert freely.", "structures": "The lowest few forms of each molecule and the lowest path's saddles were relaxed in ωB97X-D3(BJ), in def2-TZVP with def2-SVP on C and H. So were that path's intermediates, and the reactants' complex and the deepest one where the potential binds them by over 34 kJ/mol, in one whole spin. That functional also gave the harmonic vibrations (by finite differences), the dipoles, the Mayer bond orders and the Hirshfeld charges, whose free atoms are spherical, spin-restricted Hartree–Fock ones.", "energies": "Single points on those structures in def2-TZVPD, with no counterpoise correction. ωB97M-V is the main method, and each molecule has the spin that is lowest in it. Open shells are unrestricted, and so is a singlet saddle, pair's complex or molecule with a partly filled d shell, where ωB97X-D3(BJ) finds that lower. Those states were tested for stability only in that functional, from which the others start. The d⁰ molecules of Cr, Ru and Os were tested too, unless a doubt says otherwise, but are taken as open shells only where all four functionals prefer that by 8 kJ/mol or more, since exact exchange favours it. Other singlet molecules are restricted and untested. r²SCAN has no exact exchange, and usually puts barriers too low. Spin–orbit coupling is left out, but for the levels of free O, OH and halogen atoms, which are from separate first-order PBE0 runs in our DFT code.", "thermal_terms": "Ideal gases at 1 bar, of rigid rotors with unscaled harmonic vibrations, each in one conformer. The entropy of modes under about 100 cm⁻¹ is damped by Grimme's formula. All the methods share these terms.", "rates": "Transition-state theory from the free reactants over each saddle, with Eckart's tunnelling. That is in series with their meeting, as hard spheres 5 Å across, and with the products' parting, by detailed balance with such a meeting (or for a single product, with its falling apart at kT/h). They're forward rates, in the limit of high pressure, with any complex in a steady state. An error of 10 kJ/mol changes one eightfold at 300 °C. The shared entropies' error can be tenfold too, and isn't in the spread."}, "known_errors": ["Against measurements on small molecules, ωB97M-V missed three of our five marks. Its reaction enthalpies are off by 7 kJ/mol on average (8%) in 27 cases with no transition metal, which passed, and by 20 (24%) in 14 with one, which missed. Its 16 rates of abstraction are off threefold on average, which passed. Its 12 other rates are off twentyfold, and their changes between like cases by 106%, which missed. The worst are its only two of transition metals: Ti(NMe2)4 with NH3 is ten million times too slow, for no known reason, and Fe(CO)4 with H2, which changes spin, 20,000 times too fast. Its 20 activation energies are off by 7 kJ/mol (42%), which missed. In that order CCSD(T), which lacks that Ti case, is off by 6%, 16%, elevenfold, eightfold and 21%. Four more cases have no calculated rate. Nearly all the rates are of silanes and germanes, and none is of Mo, W, Ru, Rh or Ir, nor of an exchange between centres, a silylation, an addition to an oxo or a transfer of O.", "In 47 random cases with a rate, most of them small, a separate search from other random starts gave one over ten times higher in 1 (2%), by 300,000 times, and over ten times lower in 2.", "DFT refines only the potential's lowest saddle for a stage, unless that fails. "], "molecules": {"Hf(CH3O)4": {"spin": "singlet", "reacting_bonds": ["Hf–O 1.93 Å, order 0.98"], "charges_e": ["Hf +0.88"], "dipole_D": 0.02, "symmetry_number": 12}, "CH3CH2OH": {"spin": "singlet", "reacting_bonds": ["H–O 0.96 Å, order 0.98"], "dipole_D": 1.66, "symmetry_number": 1}, "Hf(CH3CH2O)(CH3O)3": {"spin": "singlet", "reacting_bonds": ["Hf–O 1.94 Å, order 0.99"], "charges_e": ["Hf +0.87"], "dipole_D": 0.55, "symmetry_number": 1}, "CH3OH": {"spin": "singlet", "reacting_bonds": ["H–O 0.96 Å, order 0.98"], "dipole_D": 1.78, "symmetry_number": 1}}, "reaction_enthalpy_at_298_K_kJ_mol": {"ωB97M-V": -0.6, "PW6B95-D3(BJ)": -0.2, "PBE0-D3(BJ)": -0.8, "r²SCAN-D4": -0.5, "range": "0.6 kJ/mol, of values near zero", "signs": "too near zero to tell"}, "of_which_zero_point_kJ_mol": 0.2, "reaction_entropy_at_298_K_J_mol_K": 8.3, "ωB97M-V_reaction_free_energy_at_1_bar_kJ_mol": {"100 °C": -3.7, "200 °C": -4.5, "300 °C": -5.4, "400 °C": -6.2}, "paths": [{"whole_spin": "singlet", "tries": 224, "path": "The lowest found. A lower one may exist.", "stages": [{"saddle_between": "the reactants' complex and the products' complex, by descents on the potential, whose saddle is like this one", "imaginary_mode_cm-1": "856i", "enthalpy_over_the_free_reactants_at_298_K_kJ_mol": {"ωB97M-V": -22.0, "PW6B95-D3(BJ)": -14.1, "PBE0-D3(BJ)": -22.9, "r²SCAN-D4": -30.5, "range": "16.4 kJ/mol, 73% of their mean size", "signs": "agree"}, "of_which_zero_point_kJ_mol": -3.3, "entropy_at_298_K_J_mol_K": -175.0, "parting": ["Hf–O 2.18 Å, order 0.53", "H–O 1.20 Å, order 0.49"], "forming": ["Hf–O 2.19 Å, order 0.52", "H–O 1.23 Å, order 0.44"], "charge_on_the_first_reactants_atoms_e": -0.02, "structure_Å": "Hf 0.00 0.00 0.00; C 1.49 -2.06 -2.14; H 0.91 -2.00 -3.08; H 1.45 -3.10 -1.78; H 2.54 -1.82 -2.38; O 0.99 -1.17 -1.19; C -2.25 2.39 0.04; H -3.14 2.68 0.62; H -2.48 2.50 -1.04; H -1.43 3.09 0.28; O -1.86 1.07 0.35; C 1.88 2.21 -1.31; H 1.53 3.00 -2.00; H 2.38 1.43 -1.91; H 2.63 2.66 -0.64; O 0.80 1.68 -0.58; C 1.20 -0.81 2.96; H 1.78 0.05 3.35; H 1.90 -1.65 2.80; H 0.48 -1.11 3.74; O 0.54 -0.47 1.79; C -1.90 -0.41 -3.01; H -2.12 -0.81 -4.02; H -0.84 -0.09 -3.01; H -2.53 0.48 -2.85; C -2.15 -1.46 -1.94; H -3.20 -1.79 -1.97; H -1.52 -2.35 -2.12; O -1.86 -0.98 -0.64; H -2.26 0.09 -0.27"}], "lowest_complexes_found": [{"what": "the reactants' complex", "enthalpy_over_the_free_reactants_at_298_K_kJ_mol": {"ωB97M-V": -57.4, "PW6B95-D3(BJ)": -49.6, "PBE0-D3(BJ)": -50.0, "r²SCAN-D4": -56.7, "range": "7.8 kJ/mol, 15% of their mean size", "signs": "agree"}, "entropy_at_298_K_J_mol_K": -166.2, "parting": ["Hf–O 2.01 Å, order 0.84", "H–O 0.97 Å, order 0.91"], "forming": ["Hf–O 2.37 Å, order 0.30", "H–O 2.04 Å, order 0.04"], "charge_on_the_first_reactants_atoms_e": -0.19}]}], "rates": {"°C": [100, 200, 300, 400], "log10_rate_constant_cm3_per_molecule_and_s": {"ωB97M-V": [-12.5, -12.9, -13.2, -13.3], "PW6B95-D3(BJ)": [-13.6, -13.8, -13.9, -13.9], "PBE0-D3(BJ)": [-12.4, -12.8, -13.1, -13.3], "r²SCAN-D4": [-11.3, -12.0, -12.4, -12.7], "range": [2.3, 1.8, 1.5, 1.2]}, "ωB97M-V_log10_chance_per_collision": [-3.0, -3.5, -3.8, -4.0], "ωB97M-V_limited_at_300_°C_by": "a saddle", "ωB97M-V_tunnelling_factor_at_the_highest_saddle": [1.0, 1.0, 1.0, 1.0]}, "doubts": ["Some of these results are doubtful; see the notes after them."], "notes_on_the_results": {"doubts": ["Its highest saddle lies below the free reactants in electronic energy, where transition-state theory overstates the rate. No barrier was sought on the way into the complex before it."]}, "run_times": ["search over shapes, conformers and spins, with the learned potential OrbMol-v2, 4 runs (6 to 24 atoms): 12 to 67 s each on 4 vCPUs (AMD EPYC, Intel Xeon).", "ωB97X-D3(BJ) relaxations and vibrations, and single points in four functionals, in PySCF (21 atoms): 1,650 s on 8 vCPUs (AMD EPYC).", "ωB97X-D3(BJ) relaxations and vibrations, and single points in four functionals, in PySCF, 2 runs (6 to 9 atoms): 31 to 112 s each on 4 vCPUs (AMD EPYC, Intel Xeon).", "ωB97X-D3(BJ) relaxations and vibrations, and single points in four functionals, in PySCF (24 atoms): 1,599 s on 16 vCPUs (AMD EPYC).", "search for a reaction's path, with the learned potential OrbMol-v2, 2 runs (30 atoms): 1,652 to 1,720 s each on 16 vCPUs (AMD EPYC).", "ωB97X-D3(BJ) saddle search and vibrations, and single points in four functionals, in PySCF (30 atoms): 4,594 s on 16 vCPUs (AMD EPYC).", "ωB97X-D3(BJ) relaxation of a complex, its vibrations, and single points in four functionals, in PySCF (30 atoms): 3,601 s on 16 vCPUs (AMD EPYC)."]}